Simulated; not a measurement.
{"material": "amorphous Mn₆₆Ta₁₈Si₁₆", "family": "amorphous alloys with manganese", "design": {"base": "Mn", "second": "Ta", "second_percent": 18, "third": "Si", "third_percent": 16, "fourth": null, "fourth_percent": 0}, "nominal_atomic_percent": {"Mn": 66.0, "Si": 16.0, "Ta": 18.0}, "method": "One cell of this glass, which learned potentials quenched from the melt and DFT then relaxed. One cell's values scatter about the glass's. So fast a quench leaves more disorder than a real glass has, and the composition may really crystallise or unmix. VASP then calculated the cells in r²SCAN at one k-point, with collinear spin from a ferromagnetic start. A cell counts as relaxed if no force is over 0.15 eV/Å. A learned potential proposes how the ions follow a strain, and directions in which it slides are pinned. That can leave one cell's modulus a fifth too high. The moduli are Voigt's averages, an upper bound. Neighbours are counted within the mean of their solid-angle shells, and their means are over the atoms. The mean bond length averages each kind of bond's median. The formation energy is from the elements' crystals and molecules, whose runs had their own cutoff and k-meshes, with no correction. Manganese's is antiferromagnetic γ-Mn, which r²SCAN put 0.12 eV per atom below the one collinear state that was tried of its real form, α-Mn.", "check_against_measurements": {"summary": "No magnetisation of this sort of alloy was compared with measurement. The spins were held collinear, and each calculation started from a ferromagnet. No other arrangement was tried, so this may not be even the calculation's own lowest state. A real alloy of this sort may be non-collinear, a spin glass or not ferromagnetic at all, so its magnetisation may be far lower, and its density and stiffness may differ with that.", "properties": {}}, "caution": "Some of these results are doubtful; see the notes after them.", "atoms_in_the_cell": {"Mn": 66, "Si": 16, "Ta": 18}, "density_g_per_cm3": 8.613, "mean_coordination": 12.42, "mean_bond_length_angstrom": 2.723, "formation_energy_ev_per_atom": -0.035, "failures": ["It gave no elastic constants. The learned potential, which proposes the ions' moves, kept sliding into other minima.", "The run was lost."], "structure_from_the_learned_potential": {"cubic_cell_side_angstrom": 11.15, "positions_angstrom": {"Mn": [[9.27, 4.892, 5.996], [6.883, 8.267, 6.653], [7.259, 1.465, 0.387], [10.579, 5.391, 2.214], [10.311, 3.905, 4.07], [7.72, 8.464, 4.097], [11.003, 7.203, 0.373], [2.73, 6.626, 0.976], [7.401, 10.174, 7.849], [5.966, 5.568, 9.869], [3.198, 0.042, 10.588], [10.504, 3.919, 8.482], [9.201, 10.591, 3.843], [2.716, 8.779, 3.248], [11.143, 8.18, 9.045], [1.275, 2.365, 7.259], [5.153, 7.143, 7.611], [8.58, 5.795, 3.565], [6.43, 4.731, 2.776], [4.001, 6.379, 3.271], [8.152, 1.159, 8.948], [3.913, 10.765, 4.321], [4.056, 8.592, 0.735], [9.449, 8.807, 1.728], [5.414, 1.259, 2.627], [3.143, 3.255, 5.898], [6.451, 5.905, 5.273], [2.096, 9.534, 5.594], [3.938, 9.318, 9.4], [8.726, 0.765, 6.378], [4.606, 4.867, 7.879], [10.223, 2.695, 6.138], [3.378, 10.945, 1.9], [2.647, 2.211, 1.348], [2.324, 4.391, 8.063], [8.233, 2.973, 7.461], [8.903, 8.003, 8.071], [8.138, 10.396, 10.748], [10.956, 6.31, 7.337], [10.435, 4.423, 0.085], [7.448, 10.374, 2.113], [0.04, 8.642, 6.771], [9.79, 10.285, 8.472], [5.26, 6.263, 0.795], [5.291, 9.449, 2.787], [5.848, 0.135, 9.392], [4.825, 1.515, 5.419], [8.339, 3.932, 10.194], [0.818, 4.511, 6.091], [1.112, 6.908, 2.585], [9.848, 0.246, 1.643], [1.397, 2.581, 10.058], [4.089, 4.02, 1.925], [1.015, 2.318, 4.778], [8.991, 7.148, 5.802], [8.601, 3.469, 1.877], [5.745, 3.496, 6.642], [9.912, 1.568, 4.062], [4.645, 1.786, 0.025], [11.125, 0.027, 5.974], [10.854, 9.832, 10.813], [1.87, 7.209, 5.0], [6.927, 8.465, 0.99], [3.865, 6.856, 9.828], [1.251, 9.201, 1.477], [8.989, 8.304, 10.398]], "Si": [[10.505, 1.369, 8.103], [9.023, 9.551, 6.045], [6.343, 7.045, 2.858], [10.929, 6.129, 4.615], [7.885, 1.333, 2.875], [4.923, 3.812, 4.294], [6.38, 1.187, 7.185], [6.29, 3.866, 0.603], [3.166, 1.94, 3.647], [9.694, 6.098, 9.583], [2.52, 0.713, 6.065], [1.065, 0.456, 0.687], [1.924, 8.424, 10.38], [5.562, 10.589, 0.519], [1.583, 4.5, 0.933], [3.451, 5.712, 5.891]], "Ta": [[3.757, 4.187, 10.49], [3.738, 1.863, 8.26], [6.196, 2.974, 9.238], [2.504, 7.753, 7.623], [7.647, 3.213, 4.744], [1.534, 10.601, 8.323], [2.02, 4.536, 3.646], [4.634, 8.186, 5.095], [0.121, 2.622, 1.969], [8.133, 6.079, 0.745], [7.609, 5.563, 7.9], [1.213, 5.805, 9.789], [4.51, 10.219, 7.126], [1.155, 0.075, 3.455], [6.645, 10.731, 4.93], [6.32, 8.357, 9.63], [10.883, 8.727, 4.159], [9.872, 1.71, 10.678]]}}, "structure_relaxed_by_dft": {"cubic_cell_side_angstrom": 11.223, "positions_angstrom": {"Mn": [[9.3, 4.857, 5.96], [6.897, 8.338, 6.364], [7.325, 1.619, 0.454], [10.648, 5.34, 2.259], [10.434, 3.905, 4.139], [7.76, 8.653, 3.983], [11.192, 6.988, 0.336], [2.696, 6.817, 0.982], [7.256, 10.308, 7.86], [6.328, 5.714, 9.967], [2.886, 0.003, 10.379], [10.594, 3.809, 8.663], [9.485, 10.601, 4.017], [2.801, 8.787, 3.108], [11.177, 8.209, 9.168], [1.294, 2.215, 7.382], [5.136, 7.17, 7.595], [8.642, 5.827, 3.605], [6.466, 4.666, 2.84], [4.097, 6.277, 3.46], [8.159, 1.194, 9.047], [3.999, 10.833, 4.234], [4.245, 8.961, 0.341], [9.572, 8.236, 2.103], [5.643, 1.827, 2.747], [3.126, 3.255, 5.901], [6.424, 5.906, 5.315], [2.208, 9.604, 5.655], [4.026, 9.256, 8.984], [8.777, 0.82, 6.459], [4.584, 4.968, 8.097], [10.312, 2.688, 6.279], [3.499, 11.19, 1.872], [2.512, 2.325, 1.437], [2.365, 4.293, 8.249], [8.148, 3.157, 7.524], [8.806, 8.006, 8.094], [8.075, 10.536, 10.715], [10.811, 6.321, 7.526], [10.537, 4.351, 0.088], [7.743, 10.298, 2.14], [0.032, 8.718, 6.778], [9.751, 10.326, 8.369], [5.213, 6.334, 0.979], [5.38, 9.321, 2.811], [5.663, 0.122, 9.594], [4.925, 1.546, 5.378], [8.291, 3.909, 10.293], [0.906, 4.584, 6.2], [0.923, 6.996, 2.681], [10.018, 0.01, 1.621], [1.361, 2.526, 10.158], [4.065, 4.145, 2.011], [1.054, 2.375, 4.784], [9.133, 7.33, 5.677], [8.699, 3.459, 1.992], [5.687, 3.554, 6.681], [9.963, 1.664, 4.13], [4.624, 1.851, 0.109], [0.035, 0.078, 5.993], [11.217, 10.487, 10.39], [1.911, 7.123, 5.071], [6.955, 8.385, 0.946], [3.918, 6.861, 9.876], [0.894, 9.273, 1.358], [9.195, 8.336, 10.699]], "Si": [[10.626, 1.271, 8.377], [8.986, 9.652, 6.167], [6.444, 7.018, 3.006], [10.967, 6.146, 4.692], [8.048, 1.24, 2.9], [4.931, 3.821, 4.372], [6.418, 1.292, 7.246], [6.228, 3.911, 0.607], [3.186, 2.034, 3.67], [9.619, 5.987, 9.724], [2.57, 0.788, 5.969], [1.094, 0.554, 0.831], [2.063, 8.515, 10.273], [5.771, 10.897, 0.854], [1.602, 4.582, 0.988], [3.569, 5.665, 5.967]], "Ta": [[3.769, 4.31, 10.648], [3.78, 1.843, 8.244], [6.132, 3.01, 9.323], [2.358, 7.521, 7.654], [7.614, 3.119, 4.827], [1.593, 10.555, 8.106], [1.889, 4.633, 3.674], [4.545, 8.192, 5.212], [0.088, 2.638, 2.069], [8.18, 6.016, 0.848], [7.708, 5.68, 7.776], [1.193, 5.711, 9.832], [4.628, 10.491, 6.92], [1.165, 0.182, 3.484], [6.801, 10.915, 4.923], [6.484, 8.386, 9.547], [11.183, 8.785, 4.18], [9.851, 1.799, 10.885]]}}, "notes_on_the_results": {"known_limit": "This method's moduli of metallic glasses are probably too high for r²SCAN, because DFT's stresses are taken along the ions' moves that a learned potential proposes. "}, "run_times": ["melt and quench on the learned potential PET-OMat-S 1.0 (with VASP's single points, to correct its pressure), 4 runs (100 atoms): 4,941 to 10,883 s each on 16 vCPUs (AMD EPYC, Intel Xeon).", "r²SCAN relaxation in VASP, 4 runs (100 atoms): 18,446 to 33,565 s each on 16 vCPUs (AMD EPYC, Intel Xeon).", "a step, with no result, 4 runs: 1,666 to 4,248 s each on 16 vCPUs (AMD EPYC, Intel Xeon)."]}